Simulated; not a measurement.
{"material": "I4₁/a CaWO₄(001) on P-4m2 Si₃Ge(112) [diamond structure (110)]", "family": "junctions of semiconductors and insulators", "design": {"substrate": "Si3Ge", "film": "CaWO4", "fit": 1}, "method": "One abrupt interface between two stoichiometric slabs in vacuum, at 0 K, with the film strained to the substrate. Indices are on the axes of each space group's standard setting. Each crystal was relaxed beforehand in r²SCAN+rVV10 in VASP. The learned potential PET-MAD ranked its faces and endings, and with D3 chose the arrangement, and but for magnetic metals and some other magnets set the film's thinning and inner displacements and each slab's far face, which DFT holds as they are. r²SCAN+rVV10 in our DFT code (PAW, 480 eV, dipole correction) relaxed up to 6 Å on each side of the interface, and the same atoms of each slab alone, for up to three pairs of endings. The values are those of the pair with the highest work of separation less the cost of its two cuts, which is the potential's less what the bare slabs gain in DFT. Band edges are those of the unstrained bulk crystals in HSE06, plus any spin–orbit shift from r²SCAN in VASP, lined up by the atoms' potentials in each slab's middle, and followed to the interface along any field there.", "check_against_measurements": {"summary": "The valence offsets were compared with published measurements on 103 pairs, whatever face was measured, and the conduction offsets on 40, many of them derived from measured gaps. They were 0.91 and 0.93 eV off (root mean square). Half of the valence offsets were within 0.38 eV, but 19 missed by over 1 eV, and the worst by 3.9 eV. Sorted afterwards, those with a face that is said to be made neutral by a partly filled plane, or with a warning of a field, did no better than predicting no change, and those with a gap of over 6 eV were about 1.2 eV off. The work and the dipole are unchecked. About a fifth of the library was added after this comparison: most of its magnets, ordered alloys and semimetals, every crystal of over 24 atoms, and those with Pr, Nd or a noble gas.", "properties": {"valence offset": {"bar": "missed, with a mean error in a change of 0.92 eV, against a bar of 0.35 and 1.76 for predicting no change", "least_change_taken_as_resolved": "0.95 eV"}, "conduction offset": {"bar": "missed, with a mean error in a change of 0.70 eV, against a bar of 0.35 and 1.42 for predicting no change", "least_change_taken_as_resolved": "0.95 eV"}}}, "known_limit": "Our DFT code often warns that a k-mesh, which is shifted off Γ, lacks the crystal's symmetry. For 107 bulk crystals with that warning, the HSE06 gaps were within 0.1 eV of VASP's. Its effect on the slabs is untested.", "warnings": ["Si₃Ge is a small ordered cell, which stands for a crystal whose mixed atoms are usually disordered. Its gap and band edges may differ from a random one's by a few tenths of an eV.", "Nothing tests how far the two crystals would react in time, or whether this interface could be grown. Other faces, endings or oxygen contents can give very different values."], "caution": "Some of these results are doubtful; see the notes after them.", "substrate": {"formula": "Si3Ge", "space_group": "P-4m2", "lattice_lengths_A": [3.868, 3.868, 5.496], "face": "(112)", "cells_in_the_ending": 1, "outer_planes_before_relaxing": "Si₃Ge, Si₃Ge at 2.0 Å", "on_the_relaxed_bare_face": "each element's outermost atom lies at a depth of 0.0 Å for Ge and 0.3 Å for Si", "hse06_gap_eV": 0.82, "r2scan_rvv10_gap_without_spin_orbit_coupling_eV": 0.47, "spin_orbit_coupling_included": true, "bare_ionisation_energy_eV": 5.23, "bare_electron_affinity_eV": 4.4}, "film": {"formula": "CaWO4", "space_group": "I4_1/a", "lattice_lengths_A": [5.222, 5.222, 11.258], "face": "(001)", "cells_in_the_ending": 1, "outer_planes_before_relaxing": "O₂, CaW at 1.0 Å, O₂ at 2.0 Å, O₂ at 2.8 Å", "on_the_relaxed_bare_face": "each element's outermost atom lies at a depth of 0.0 Å for O, 1.0 Å for W and 1.0 Å for Ca", "note": "The lattice lengths are the unstrained crystal's, and the bare levels the strained film's.", "hse06_gap_eV": 5.58, "r2scan_rvv10_gap_without_spin_orbit_coupling_eV": 4.54, "spin_orbit_coupling_included": true, "bare_ionisation_energy_eV": 8.62, "bare_electron_affinity_eV": 3.04}, "fit": "3 cells of CaWO₄(001) on 2 of Si₃Ge(112), with [100] along [1-10], in 84.8 Å² and 230 atoms; the film is strained by +4.8% and −1.0% in the plane and −1.0% along its normal", "values": {"valence_offset_eV": -4.7, "conduction_offset_eV": 0.06, "work_of_separation_J_per_m2": 0.58, "shortest_distance_across_A": 1.75, "interface_dipole_eV": -1.31, "alignment": "between types I and II, as the two conduction edges are nearly level"}, "standard_errors": {}, "definitions": {"valence_offset_eV": "The film's valence edge less the substrate's.", "conduction_offset_eV": "The film's conduction edge less the substrate's.", "work_of_separation_J_per_m2": "The energy to part the interface into two relaxed slabs, with the film still strained.", "shortest_distance_across_A": "The shortest distance between an atom of the substrate and one of the film.", "interface_dipole_eV": "How far joining raises the film's levels against the substrate's, from where a common vacuum level puts them."}, "search": ["the learned potential PET-MAD, with D3's dispersion, relaxed 32 placings, and has a work of separation of 0.70 J/m² for this one", "Si₃Ge ends, before relaxing and in one cell of its face, in Si₃Ge, Si₃Ge at 2.0 Å", "CaWO₄ ends, before relaxing and in one cell of its face, in O₂, CaW at 1.0 Å, O₂ at 2.0 Å, O₂ at 2.8 Å", "Si₃Ge's indices are on its ordered cell's axes, and its (112) is the (110) face of its parent diamond structure", "the far face of Si₃Ge, away from the interface, is capped with hydrogen, which the count of atoms includes"], "other_endings": [], "bonding": "shortest distance across 1.75 Å (O–Si, the film's atom first); contacts within 1.17 times their covalent radii and 0.7 Å of both atoms' shortest: O–Si 3.5 per nm² at 1.75–1.80 Å, Ca–Ge 2.4 per nm² at 2.99–3.13 Å, Ca–Si 2.4 per nm² at 3.07–3.08 Å", "structure": {"cell_A": [[5.47, 0.0, 0.0], [0.0, 15.509, 0.0], [0.0, 0.0, 57.6]], "symbols": "Si Ge Si Si Si Ge Si Si Si Ge Si Si Si Ge Si Si Si Ge Si Si Si Ge Si Si Si Ge Si Si Si Ge Si Si Si Ge Si Si Si Ge Si Si Si Ge Si Si Si Ge Si Si H H H H Si Ge Si Si Si Ge Si Si Si Ge Si Si Si Ge Si Si Si Ge Si Si Si Ge Si Si Si Ge Si Si Si Ge Si Si Si Ge Si Si Si Ge Si Si Si Ge Si Si Si Ge Si Si H H H H O O Ca W O O O O Ca W O O O O Ca W O O O O Ca W O O O O Ca W O O O O Ca W O O O O Ca W O O O O Ca W O O O O Ca W O O O O Ca W O O O O Ca W O O O O Ca W O O O O Ca W O O O O Ca W O O O O Ca W O O O O Ca W O O O O Ca W O O O O Ca W O O O O Ca W O O O O Ca W O O O O Ca W O O", "substrate_atoms": 104, "positions_from_the_learned_potential_A": [[1.41, 3.8, 8.41], [2.72, 5.78, 8.43], [2.72, 1.87, 8.44], [1.35, 7.72, 8.45], [4.11, 1.85, 10.33], [0.01, 3.82, 10.34], [5.47, 7.69, 10.36], [4.1, 5.77, 10.37], [1.37, 7.66, 12.26], [2.73, 1.87, 12.28], [2.74, 5.75, 12.29], [1.37, 3.84, 12.31], [4.1, 5.72, 14.2], [0.0, 7.68, 14.22], [0.0, 3.8, 14.22], [4.1, 1.89, 14.24], [1.37, 3.79, 16.14], [2.74, 5.75, 16.16], [2.74, 1.88, 16.16], [1.37, 7.71, 16.18], [4.1, 1.86, 18.08], [0.0, 3.82, 18.1], [0.0, 7.7, 18.1], [4.1, 5.78, 18.12], [1.37, 7.69, 20.02], [2.74, 1.89, 20.03], [2.74, 5.77, 20.03], [1.37, 3.85, 20.05], [4.1, 5.76, 21.95], [0.0, 7.72, 21.97], [0.0, 3.84, 21.97], [4.1, 1.92, 21.99], [1.37, 3.83, 23.89], [2.74, 5.79, 23.91], [2.74, 1.91, 23.91], [1.37, 7.75, 23.93], [4.1, 1.87, 25.83], [5.46, 3.84, 25.85], [0.02, 7.73, 25.85], [4.13, 5.81, 25.85], [1.4, 7.65, 27.77], [2.71, 1.88, 27.79], [2.8, 5.76, 27.77], [1.43, 3.88, 27.76], [3.89, 5.59, 29.85], [0.13, 15.49, 29.87], [0.01, 3.92, 29.6], [4.23, 1.9, 29.63], [0.53, 3.8, 7.2], [3.62, 5.8, 7.19], [3.58, 1.84, 7.22], [0.48, 7.72, 7.23], [1.41, 11.55, 8.41], [2.72, 13.53, 8.43], [2.72, 9.62, 8.44], [1.35, 15.47, 8.45], [4.11, 9.61, 10.33], [0.01, 11.57, 10.34], [5.47, 15.44, 10.36], [4.1, 13.53, 10.37], [1.37, 15.42, 12.26], [2.73, 9.63, 12.28], [2.74, 13.5, 12.29], [1.37, 11.59, 12.31], [4.1, 13.48, 14.2], [0.0, 15.44, 14.22], [0.0, 11.56, 14.22], [4.1, 9.64, 14.24], [1.37, 11.55, 16.14], [2.74, 13.51, 16.16], [2.74, 9.63, 16.16], [1.37, 15.46, 16.18], [4.1, 9.62, 18.08], [0.0, 11.58, 18.1], [5.47, 15.45, 18.1], [4.1, 13.54, 18.12], [1.37, 15.44, 20.02], [2.74, 9.65, 20.03], [2.74, 13.52, 20.03], [1.37, 11.61, 20.05], [4.1, 13.51, 21.95], [0.0, 15.47, 21.97], [0.0, 11.6, 21.97], [4.1, 9.68, 21.99], [1.37, 11.58, 23.89], [2.74, 13.54, 23.91], [2.74, 9.67, 23.91], [1.37, 15.5, 23.93], [4.09, 9.64, 25.84], [5.46, 11.6, 25.86], [5.47, 15.47, 25.84], [4.09, 13.56, 25.88], [1.31, 15.45, 27.8], [2.66, 9.67, 27.78], [2.71, 13.56, 27.79], [1.33, 11.64, 27.85], [4.17, 13.5, 29.64], [5.24, 7.57, 29.49], [0.12, 11.62, 29.87], [4.36, 9.71, 29.4], [0.53, 11.55, 7.2], [3.62, 13.56, 7.19], [3.58, 9.59, 7.22], [0.48, 15.48, 7.23], [0.47, 6.76, 50.41], [4.12, 9.66, 50.41], [2.3, 8.21, 49.4], [5.03, 10.79, 49.42], [3.72, 6.56, 48.54], [0.88, 9.86, 48.55], [0.85, 7.33, 47.67], [3.75, 9.09, 47.67], [2.3, 10.79, 46.73], [5.03, 8.21, 46.76], [4.23, 6.98, 45.75], [0.37, 9.44, 45.75], [3.12, 9.44, 44.91], [1.49, 6.97, 44.9], [5.03, 10.79, 43.92], [2.3, 8.21, 43.9], [1.0, 8.98, 42.93], [3.6, 7.44, 42.93], [3.59, 10.02, 42.12], [1.0, 6.4, 42.12], [5.03, 8.21, 41.13], [2.3, 10.8, 41.15], [1.49, 9.56, 40.14], [3.12, 6.85, 40.14], [0.38, 6.86, 39.34], [4.22, 9.56, 39.33], [2.3, 8.21, 38.34], [5.03, 10.8, 38.33], [3.73, 6.39, 37.36], [0.86, 10.03, 37.36], [0.84, 7.39, 36.52], [3.79, 9.01, 36.57], [2.35, 10.82, 35.61], [5.03, 8.2, 35.59], [4.17, 6.93, 34.65], [0.53, 9.38, 34.62], [3.31, 9.52, 33.91], [1.44, 6.85, 33.7], [5.23, 10.63, 32.86], [2.37, 8.26, 32.99], [1.25, 9.08, 31.92], [3.64, 7.56, 32.01], [0.47, 1.59, 50.41], [4.12, 4.49, 50.41], [2.3, 3.04, 49.4], [5.03, 5.62, 49.42], [3.72, 1.39, 48.54], [0.88, 4.69, 48.55], [0.85, 2.16, 47.67], [3.75, 3.92, 47.67], [2.3, 5.62, 46.73], [5.03, 3.04, 46.76], [4.23, 1.81, 45.75], [0.37, 4.27, 45.75], [3.12, 4.27, 44.91], [1.49, 1.8, 44.9], [5.03, 5.63, 43.92], [2.3, 3.04, 43.9], [1.0, 3.81, 42.93], [3.6, 2.27, 42.93], [3.59, 4.85, 42.12], [1.0, 1.23, 42.12], [5.03, 3.04, 41.13], [2.3, 5.63, 41.15], [1.49, 4.39, 40.14], [3.12, 1.68, 40.14], [0.38, 1.69, 39.34], [4.22, 4.39, 39.33], [2.3, 3.04, 38.34], [5.03, 5.63, 38.33], [3.73, 1.23, 37.36], [0.86, 4.86, 37.36], [0.89, 2.26, 36.35], [3.67, 3.83, 36.41], [2.24, 5.61, 35.56], [4.99, 3.05, 35.49], [4.16, 1.83, 34.48], [0.26, 4.29, 34.45], [3.02, 4.29, 33.18], [1.39, 1.9, 33.1], [4.96, 5.78, 32.77], [2.21, 3.13, 32.14], [0.83, 3.95, 31.18], [3.47, 2.1, 31.22], [0.47, 11.93, 50.41], [4.12, 14.83, 50.41], [2.3, 13.38, 49.4], [5.03, 0.45, 49.42], [3.72, 11.73, 48.54], [0.88, 15.03, 48.55], [0.85, 12.5, 47.67], [3.75, 14.26, 47.67], [2.3, 0.45, 46.73], [5.03, 13.38, 46.76], [4.23, 12.15, 45.75], [0.37, 14.61, 45.75], [3.12, 14.61, 44.91], [1.49, 12.14, 44.9], [5.03, 0.46, 43.92], [2.3, 13.38, 43.9], [1.0, 14.15, 42.93], [3.6, 12.61, 42.93], [3.59, 15.19, 42.12], [1.0, 11.57, 42.12], [5.03, 13.38, 41.13], [2.3, 0.46, 41.15], [1.49, 14.73, 40.14], [3.12, 12.02, 40.14], [0.38, 12.03, 39.34], [4.22, 14.73, 39.33], [2.3, 13.38, 38.34], [5.03, 0.46, 38.33], [3.73, 11.56, 37.36], [0.86, 15.2, 37.36], [0.94, 12.62, 36.46], [3.67, 14.15, 36.46], [2.32, 0.46, 35.57], [5.09, 13.46, 35.59], [4.48, 12.26, 34.43], [0.35, 14.82, 34.69], [2.99, 14.71, 33.52], [1.86, 11.91, 33.43], [4.96, 0.47, 32.79], [2.16, 13.44, 32.57], [0.56, 13.99, 32.22], [3.19, 13.32, 31.06]], "relaxed_positions_A": [[1.41, 3.8, 8.41], [2.72, 5.78, 8.43], [2.72, 1.87, 8.44], [1.35, 7.72, 8.45], [4.11, 1.85, 10.33], [0.01, 3.82, 10.34], [5.47, 7.69, 10.36], [4.1, 5.77, 10.37], [1.37, 7.66, 12.26], [2.73, 1.87, 12.28], [2.74, 5.75, 12.29], [1.37, 3.84, 12.31], [4.1, 5.72, 14.2], [0.0, 7.68, 14.22], [0.0, 3.8, 14.22], [4.1, 1.89, 14.24], [1.37, 3.79, 16.14], [2.74, 5.75, 16.16], [2.74, 1.88, 16.16], [1.37, 7.71, 16.18], [4.1, 1.86, 18.08], [0.0, 3.82, 18.1], [0.0, 7.7, 18.1], [4.1, 5.78, 18.12], [1.37, 7.69, 20.02], [2.74, 1.89, 20.03], [2.74, 5.77, 20.03], [1.37, 3.85, 20.05], [4.1, 5.76, 21.95], [0.0, 7.72, 21.97], [0.0, 3.84, 21.97], [4.1, 1.92, 21.99], [1.37, 3.83, 23.89], [2.74, 5.79, 23.91], [2.74, 1.91, 23.91], [1.37, 7.75, 23.93], [4.09, 1.86, 25.84], [5.44, 3.82, 25.83], [0.01, 7.7, 25.86], [4.11, 5.8, 25.85], [1.29, 7.62, 27.83], [2.71, 1.89, 27.81], [2.74, 5.75, 27.75], [1.41, 3.86, 27.73], [3.85, 5.53, 29.78], [0.09, 15.43, 29.8], [-0.01, 3.89, 29.56], [4.25, 1.89, 29.63], [0.53, 3.8, 7.2], [3.62, 5.8, 7.19], [3.58, 1.84, 7.22], [0.48, 7.72, 7.23], [1.41, 11.55, 8.41], [2.72, 13.53, 8.43], [2.72, 9.62, 8.44], [1.35, 15.47, 8.45], [4.11, 9.61, 10.33], [0.01, 11.57, 10.34], [5.47, 15.44, 10.36], [4.1, 13.53, 10.37], [1.37, 15.42, 12.26], [2.73, 9.63, 12.28], [2.74, 13.5, 12.29], [1.37, 11.59, 12.31], [4.1, 13.48, 14.2], [0.0, 15.44, 14.22], [0.0, 11.56, 14.22], [4.1, 9.64, 14.24], [1.37, 11.55, 16.14], [2.74, 13.51, 16.16], [2.74, 9.63, 16.16], [1.37, 15.46, 16.18], [4.1, 9.62, 18.08], [0.0, 11.58, 18.1], [5.47, 15.45, 18.1], [4.1, 13.54, 18.12], [1.37, 15.44, 20.02], [2.74, 9.65, 20.03], [2.74, 13.52, 20.03], [1.37, 11.61, 20.05], [4.1, 13.51, 21.95], [0.0, 15.47, 21.97], [0.0, 11.6, 21.97], [4.1, 9.68, 21.99], [1.37, 11.58, 23.89], [2.74, 13.54, 23.91], [2.74, 9.67, 23.91], [1.37, 15.5, 23.93], [4.09, 9.61, 25.85], [5.48, 11.56, 25.89], [5.46, 15.46, 25.84], [4.1, 13.53, 25.88], [1.32, 15.45, 27.78], [2.68, 9.57, 27.84], [2.69, 13.53, 27.78], [1.38, 11.58, 27.86], [4.15, 13.44, 29.59], [5.54, 7.43, 29.94], [0.07, 11.55, 29.82], [4.51, 9.49, 29.32], [0.53, 11.55, 7.2], [3.62, 13.56, 7.19], [3.58, 9.59, 7.22], [0.48, 15.48, 7.23], [0.5, 6.84, 50.3], [4.15, 9.75, 50.3], [2.34, 8.29, 49.29], [5.07, 10.88, 49.31], [3.76, 6.64, 48.43], [0.92, 9.95, 48.44], [0.88, 7.41, 47.56], [3.79, 9.17, 47.56], [2.34, 10.88, 46.62], [5.07, 8.29, 46.65], [4.27, 7.06, 45.64], [0.41, 9.53, 45.64], [3.15, 9.52, 44.8], [1.52, 7.06, 44.79], [5.07, 10.88, 43.81], [2.34, 8.3, 43.79], [1.03, 9.06, 42.82], [3.63, 7.53, 42.82], [3.63, 10.11, 42.01], [1.03, 6.48, 42.0], [5.07, 8.29, 41.02], [2.33, 10.88, 41.03], [1.52, 9.64, 40.03], [3.15, 6.94, 40.03], [0.42, 6.94, 39.22], [4.26, 9.64, 39.22], [2.34, 8.29, 38.23], [5.07, 10.88, 38.22], [3.77, 6.48, 37.25], [0.9, 10.11, 37.24], [0.83, 7.47, 36.44], [3.87, 9.09, 36.52], [2.4, 10.88, 35.5], [5.06, 8.29, 35.45], [4.18, 6.98, 34.56], [0.62, 9.49, 34.55], [3.47, 9.51, 33.94], [1.39, 7.03, 33.68], [5.32, 10.79, 32.8], [2.4, 8.38, 32.95], [1.46, 9.43, 31.92], [3.57, 7.59, 31.94], [0.5, 1.67, 50.3], [4.15, 4.58, 50.3], [2.34, 3.12, 49.29], [5.07, 5.71, 49.31], [3.76, 1.47, 48.43], [0.92, 4.78, 48.44], [0.88, 2.24, 47.56], [3.79, 4.01, 47.56], [2.34, 5.71, 46.62], [5.07, 3.12, 46.65], [4.27, 1.89, 45.64], [0.41, 4.36, 45.64], [3.15, 4.36, 44.8], [1.52, 1.89, 44.79], [5.07, 5.71, 43.81], [2.34, 3.13, 43.79], [1.03, 3.89, 42.82], [3.63, 2.36, 42.82], [3.63, 4.94, 42.01], [1.03, 1.31, 42.0], [5.07, 3.12, 41.02], [2.33, 5.71, 41.03], [1.52, 4.47, 40.03], [3.15, 1.77, 40.03], [0.42, 1.77, 39.22], [4.26, 4.47, 39.22], [2.34, 3.12, 38.23], [5.07, 5.71, 38.22], [3.77, 1.31, 37.25], [0.9, 4.94, 37.24], [0.92, 2.34, 36.29], [3.72, 3.92, 36.34], [2.27, 5.68, 35.38], [5.03, 3.13, 35.4], [4.22, 1.9, 34.41], [0.29, 4.37, 34.37], [3.01, 4.4, 33.12], [1.45, 1.97, 32.93], [5.02, 5.87, 32.6], [2.28, 3.25, 32.0], [0.8, 4.02, 31.16], [3.59, 2.11, 31.26], [0.5, 12.01, 50.3], [4.15, 14.92, 50.3], [2.34, 13.46, 49.29], [5.07, 0.54, 49.31], [3.76, 11.81, 48.43], [0.92, 15.12, 48.44], [0.88, 12.58, 47.56], [3.79, 14.34, 47.56], [2.34, 0.54, 46.62], [5.07, 13.46, 46.65], [4.27, 12.23, 45.64], [0.41, 14.7, 45.64], [3.15, 14.69, 44.8], [1.52, 12.23, 44.79], [5.07, 0.54, 43.81], [2.34, 13.47, 43.79], [1.03, 14.23, 42.82], [3.63, 12.7, 42.82], [3.63, 15.28, 42.01], [1.03, 11.65, 42.0], [5.07, 13.46, 41.02], [2.33, 0.54, 41.03], [1.52, 14.81, 40.03], [3.15, 12.11, 40.03], [0.42, 12.11, 39.22], [4.26, 14.81, 39.22], [2.34, 13.46, 38.23], [5.07, 0.54, 38.22], [3.77, 11.65, 37.25], [0.9, 15.28, 37.24], [0.94, 12.69, 36.43], [3.72, 14.26, 36.41], [2.36, 0.57, 35.4], [5.12, 13.55, 35.52], [4.49, 12.36, 34.38], [0.41, 14.88, 34.62], [3.07, 14.79, 33.51], [1.89, 12.0, 33.49], [5.02, 0.53, 32.67], [2.23, 13.5, 32.57], [0.64, 14.05, 32.16], [3.22, 13.29, 31.06]], "largest_force_eV_per_A": 0.045}, "notes_on_the_results": {"warnings": ["Alone, the slab of Si₃Ge has states deep in its gap, as a face that isn't fully reconstructed does. Its bare levels, the dipole and the work may therefore be far from a real surface's, and so may the line-up where the crystals hardly bond.", "In the slab of CaWO₄, the elements' potentials have shifted from the bulk's by amounts that differ by 0.36 eV, and their mean places its edges."]}, "run_times": ["structure search with the learned potential PET-MAD and D3 (230 atoms): 495 s on 16 vCPUs (Intel Xeon).", "r²SCAN+rVV10 potentials and edges of a bulk crystal in our DFT code, 2 runs (4 to 12 atoms): 4 to 8 s each on 16 vCPUs (AMD EPYC, Intel Xeon).", "HSE06 band edges of a bulk crystal in our DFT code, 2 runs (4 to 12 atoms): 7 to 14 s each on 16 vCPUs (AMD EPYC).", "r²SCAN+rVV10 relaxation of a slab in our DFT code, 3 runs (104 to 230 atoms): 212 to 2,250 s each on 16 vCPUs (Intel Xeon).", "r²SCAN+rVV10 single point of a slab in our DFT code, 3 runs (104 to 230 atoms): 149 to 516 s each on 16 vCPUs (Intel Xeon)."]}